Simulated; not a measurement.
{"series": "B at the Σ19 (116)[1-10] symmetric tilt boundary of bcc metals", "what_changes": "the host", "about": "These values are gathered from the members' own records, and the series may have further members that aren't given here. A pair of members is compared in the methods that have both. The methods disagree on it if two put it in opposite orders, each by more than any stated margin, and it's otherwise too close to tell if one is within that margin. Signs are counted likewise. A percentage is null where the mean size is within the margin. Agreement between methods doesn't show that they're right.", "quantities": [{"quantity": "segregation energy, in eV: the guest's lowest form at the boundary less its lowest in the bulk, so negative where it's bound", "methods_and_checks": ["r²SCAN relaxations, from a learned potential's search, with the other methods as single points on those structures, scaled to their own lattices. They're at 0 K, with one guest in a small periodic cell. In our tests on 14 cases in metals, twice the area moved the lowest segregation energy by 0.04 eV on average (6% of the mean size, and at most 0.20 eV), and the change in the work of separation by 0.05 eV on average (5% of the mean size, and at most 0.39 eV). Harder searches on other potentials found a form over 0.05 eV lower, in the bulk or at the boundary, in none of 40 random cases, and on the faces in 1 of 40. This sort missed its lab check, of segregation energies in metals. Differences between guests' enthalpies in one metal were off by 0.43 eV, or 139% of their measured size. The median of three of our higher-energy boundaries stood for a polycrystal. Ours is the lowest site's energy at 0 K, while a measurement is made hot, and averages over many sites."], "members": [{"member": "Mo", "r²SCAN": -3.41, "PBEsol": -3.4, "RPBE": -3.1}, {"member": "W", "r²SCAN": -4.09, "PBEsol": -4.0, "RPBE": -3.7}], "agreement": {"margin": 0.05, "all methods": {"on_each_member's_sign": {"agree": 2, "disagree": 0}, "on_each_pair's_order": {"agree": 1, "disagree": 0}}, "PBEsol against r²SCAN": {"on_each_member's_sign": {"agree": 2, "disagree": 0}, "on_each_pair's_order": {"agree": 1, "disagree": 0}, "mean_difference": 0.05, "mean_absolute_difference_as_percent_of_the_mean_size": 1.3, "mean_absolute_difference_in_changes_between_members_as_percent_of_their_mean_size": 11.8}, "RPBE against r²SCAN": {"on_each_member's_sign": {"agree": 2, "disagree": 0}, "on_each_pair's_order": {"agree": 1, "disagree": 0}, "mean_difference": 0.35, "mean_absolute_difference_as_percent_of_the_mean_size": 9.3, "mean_absolute_difference_in_changes_between_members_as_percent_of_their_mean_size": 11.8}}}, {"quantity": "change in the ideal work of separation, in eV for each guest, when the boundary is parted into two free faces, with the guest in its lowest form on or just under either face", "methods_and_checks": ["r²SCAN relaxations, from a learned potential's search, with the other methods as single points on those structures, scaled to their own lattices. They're at 0 K, with one guest in a small periodic cell. In our tests on 14 cases in metals, twice the area moved the lowest segregation energy by 0.04 eV on average (6% of the mean size, and at most 0.20 eV), and the change in the work of separation by 0.05 eV on average (5% of the mean size, and at most 0.39 eV). Harder searches on other potentials found a form over 0.05 eV lower, in the bulk or at the boundary, in none of 40 random cases, and on the faces in 1 of 40. This sort passed its lab check, of the sign of a guest's effect on cohesion in metals. Most of those measurements are loose, and the size of the change is unchecked."], "members": [{"member": "Mo", "r²SCAN": 0.33, "PBEsol": 0.4, "RPBE": 0.35}, {"member": "W", "r²SCAN": 0.12, "PBEsol": 0.15, "RPBE": 0.09}], "agreement": {"margin": 0.05, "all methods": {"on_each_member's_sign": {"agree": 2, "disagree": 0}, "on_each_pair's_order": {"agree": 1, "disagree": 0}}, "PBEsol against r²SCAN": {"on_each_member's_sign": {"agree": 2, "disagree": 0}, "on_each_pair's_order": {"agree": 1, "disagree": 0}, "mean_difference": 0.05, "mean_absolute_difference_as_percent_of_the_mean_size": 22.2, "mean_absolute_difference_in_changes_between_members_as_percent_of_their_mean_size": 19.0}, "RPBE against r²SCAN": {"on_each_member's_sign": {"agree": 2, "disagree": 0}, "on_each_pair's_order": {"agree": 1, "disagree": 0}, "mean_difference": -0.005, "mean_absolute_difference_as_percent_of_the_mean_size": 11.1, "mean_absolute_difference_in_changes_between_members_as_percent_of_their_mean_size": 23.8}}}]}